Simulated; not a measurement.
{"material": "Pm-3m TmMg(100) on P4₂/nmc ZrO₂(001)", "family": "metals on semiconductors and insulators", "design": {"substrate": "ZrO2 P4_2/nmc", "film": "TmMg", "fit": 1}, "method": "One abrupt interface between two stoichiometric slabs in vacuum, at 0 K, with the film strained to the substrate. Indices are on the axes of each space group's standard setting. Each crystal was relaxed beforehand in r²SCAN+rVV10 in VASP. The learned potential PET-MAD ranked its faces and endings, and with D3 chose the arrangement, and but for magnetic metals and some other magnets set the film's thinning and inner displacements and each slab's far face, which DFT holds as they are. r²SCAN+rVV10 in our DFT code (PAW, 480 eV, dipole correction) relaxed up to 6 Å on each side of the interface, and the same atoms of each slab alone, for up to three pairs of endings. The values are those of the pair with the highest work of separation less the cost of its two cuts, which is the potential's less what the bare slabs gain in DFT. Band edges are those of the unstrained bulk crystals in HSE06, plus any spin–orbit shift from r²SCAN in VASP, lined up by the atoms' potentials in each slab's middle, and followed to the interface along any field there.", "check_against_measurements": {"summary": "The barriers were compared with published measurements on 249 pairs, whatever face was measured and with a pair's two barriers related by its measured gap, and were 0.45 eV off for electrons and 0.53 for holes (root mean square), with the largest misses on wide gaps. Their differences between two substrates under one metal beat predicting none, though for electrons only narrowly without the gaps of over 5 eV, but those between two metals on one substrate didn't: they were 0.44 eV off against 0.38, though 70% of those measured at 0.2 eV or more had the right sign. The works were compared with those of 62 pairs, mostly from liquid drops on ceramics or glass and then raised by 28% (the median by which the solid metals' calculated surface energies exceed their liquids' measured surface tensions), and were 0.76 J/m² too high on average, most of all on nitrides, SiC and diamond, and their differences were worse than predicting none (1.04 against 0.54 J/m²). The dipole is unchecked. Where two metals' barriers were calculated to differ by 0.65 eV or more, the measured difference was typically a third of that, so a ranking of metals is the calculation's, and may not hold in real contacts. The 25 electron barriers that were calculated at 0.6 eV or less, with 1.5 eV or more for holes, were 0.5 eV too low on average. About a fifth of the library was added after this comparison: most of its magnets, ordered alloys and semimetals, every crystal of over 24 atoms, and those with Pr, Nd or a noble gas. Eleven electron barriers with those metals, seven of them Cr's, were then 0.77 eV off, or 0.43 without Cr on BN, which was 2.2 eV too low. Three more were stopped unfinished.", "properties": {"electron barrier": {"bar": "missed, with an error in a change of substrate of 0.63 eV, against a bar of 0.40 and 1.31 for predicting no change", "least_change_taken_as_resolved": "0.65 eV"}, "hole barrier": {"bar": "missed, with an error in a change of substrate of 0.80 eV, against a bar of 0.40 and 1.71 for predicting no change", "least_change_taken_as_resolved": "0.8 eV"}}, "failed": {"a barrier's change between two metals on one substrate": "an error of 0.44 eV, against a bar of 0.40 and 0.38 for predicting no change", "work of separation": "an error in a change of 1.04 J/m², against a bar of 0.45 and 0.54 for predicting no change"}}, "known_limit": "Against measurements of liquid metals on crystals with a gap, this method's works of separation did worse than predicting no change. They are those of ideal, clean faces, and can be many times the measured ones, above all on diamond, SiC and nitrides. Where our DFT code holds a lanthanide's 4f shell in the core, it uses pslibrary's PAW files with an added f projector. That projector was set by agreement with VASP, so a repeat in VASP isn't wholly independent.", "warnings": ["The 4f electrons of Tm are held in the core, as for a trivalent atom, by pslibrary's PAW files with an added f projector that was set by agreement with VASP.", "Nothing tests how far the two crystals would react in time, or whether this interface could be grown. Other faces, endings or oxygen contents can give very different values."], "substrate": {"formula": "ZrO2", "space_group": "P4_2/nmc", "lattice_lengths_A": [3.596, 3.596, 5.201], "face": "(001)", "cells_in_the_ending": 1, "outer_planes_before_relaxing": "O, Zr at 1.0 Å, O at 2.1 Å, O at 2.6 Å", "on_the_relaxed_bare_face": "each element's outermost atom lies at a depth of 0.0 Å for O and 0.9 Å for Zr", "hse06_gap_eV": 5.69, "r2scan_rvv10_gap_without_spin_orbit_coupling_eV": 4.58, "spin_orbit_coupling_included": true, "bare_ionisation_energy_eV": 8.9, "bare_electron_affinity_eV": 3.2}, "film": {"formula": "TmMg", "space_group": "Pm-3m", "lattice_lengths_A": [3.736, 3.736, 3.736], "face": "(100)", "cells_in_the_ending": 1, "outer_planes_before_relaxing": "Tm, Mg at 1.9 Å", "on_the_relaxed_bare_face": "each element's outermost atom lies at a depth of 0.0 Å for Tm and 1.9 Å for Mg", "note": "The lattice lengths are the unstrained crystal's, and the bare levels the strained film's.", "bare_work_function_eV": 3.14}, "fit": "1 cell of TmMg(100) on 1 of ZrO₂(001), with [001] along [100], in 12.9 Å² and 29 atoms; the film is strained by −3.8% and −3.8% in the plane and +5.5% along its normal", "values": {"electron_barrier_eV": 0.74, "hole_barrier_eV": 4.95, "work_of_separation_J_per_m2": 3.14, "shortest_distance_across_A": 2.23, "interface_dipole_eV": -0.8}, "standard_errors": {}, "definitions": {"electron_barrier_eV": "The substrate's conduction edge less the Fermi level.", "hole_barrier_eV": "The Fermi level less the substrate's valence edge.", "work_of_separation_J_per_m2": "The energy to part the interface into two relaxed slabs, with the film still strained.", "shortest_distance_across_A": "The shortest distance between an atom of the substrate and one of the film.", "interface_dipole_eV": "How far joining raises the film's levels against the substrate's, from where a common vacuum level puts them."}, "search": ["the learned potential PET-MAD, with D3's dispersion, relaxed 32 placings of 2 pairs of endings, and has a work of separation of 3.04 J/m² for this one", "ZrO₂ ends, before relaxing and in one cell of its face, in O, Zr at 1.0 Å, O at 2.1 Å, O at 2.6 Å", "TmMg ends, before relaxing and in one cell of its face, in Tm, Mg at 1.9 Å", "the potential has no spin, and was given Y in place of Tm"], "other_endings": ["in the same DFT with TmMg ending in Mg, Tm at 1.9 Å, which ranks 1.80 J/m² behind: electron barrier 0.50 eV, hole barrier 5.19 eV, dipole −0.27 eV and work of separation 1.41 J/m², with a bare work function of 3.44 eV for TmMg and Mg–O nearest across (its joined cell's furthest atom, of Tm, moved 0.20 Å)"], "bonding": "shortest distance across 2.23 Å (Tm–O, the film's atom first); contacts within 1.17 times their covalent radii and 0.7 Å of both atoms' shortest: Tm–O 15.5 per nm² at 2.23 Å", "structure": {"cell_A": [[3.596, 0.0, 0.0], [0.0, 3.596, 0.0], [0.0, 0.0, 48.0]], "symbols": "O Zr O O Zr O O Zr O O Zr O O Zr O O Zr O O Zr O Mg Tm Mg Tm Mg Tm Mg Tm", "substrate_atoms": 21, "positions_from_the_learned_potential_A": [[1.78, 0.01, 7.18], [1.78, 1.8, 8.13], [3.58, 1.81, 9.06], [1.78, 0.01, 9.8], [3.58, 0.0, 10.77], [3.59, 1.8, 11.77], [1.8, 0.0, 12.38], [1.8, 1.8, 13.39], [0.0, 1.8, 14.43], [1.8, 0.0, 14.95], [0.0, 0.0, 15.99], [0.0, 1.8, 17.03], [1.8, 0.0, 17.55], [1.8, 1.8, 18.59], [0.0, 1.83, 19.67], [1.8, 0.03, 20.18], [0.0, 0.0, 21.17], [3.53, 1.8, 22.25], [1.72, 0.0, 22.8], [1.76, 1.8, 23.74], [3.55, 1.81, 24.88], [1.75, 1.8, 40.82], [3.55, 0.0, 38.72], [1.75, 1.8, 36.65], [3.55, 0.0, 34.59], [1.75, 1.8, 32.62], [3.54, 0.0, 30.59], [1.75, 1.8, 28.52], [3.55, 0.01, 26.28]], "relaxed_positions_A": [[1.78, 0.01, 7.18], [1.78, 1.8, 8.13], [3.58, 1.81, 9.06], [1.78, 0.01, 9.8], [3.58, 0.0, 10.77], [3.59, 1.8, 11.77], [1.8, 0.0, 12.38], [1.8, 1.8, 13.39], [0.0, 1.8, 14.43], [1.8, 0.0, 14.95], [0.0, 0.0, 15.99], [0.0, 1.8, 17.03], [1.8, 0.0, 17.55], [1.8, 1.8, 18.59], [-0.0, 1.82, 19.62], [1.8, 0.02, 20.16], [0.0, -0.01, 21.19], [3.56, 1.8, 22.22], [1.76, -0.0, 22.79], [1.77, 1.8, 23.77], [3.57, 1.8, 24.85], [1.76, 1.8, 40.61], [3.56, 0.01, 38.52], [1.77, 1.8, 36.44], [3.56, 0.0, 34.38], [1.76, 1.8, 32.41], [3.56, 0.0, 30.48], [1.77, 1.8, 28.4], [3.57, 0.0, 26.17]], "largest_force_eV_per_A": 0.078}, "run_times": ["structure search with the learned potential PET-MAD and D3 (29 atoms): 107 s on 16 vCPUs (AMD EPYC).", "r²SCAN+rVV10 potentials and edges of a bulk crystal in our DFT code (6 atoms): 4 s on 16 vCPUs (AMD EPYC).", "HSE06 band edges of a bulk crystal in our DFT code (6 atoms): 6 s on 16 vCPUs (AMD EPYC).", "r²SCAN+rVV10 relaxation of a slab in our DFT code, 5 runs (8 to 29 atoms): 15 to 268 s each on 16 vCPUs (Intel Xeon).", "r²SCAN+rVV10 single point of a slab in our DFT code, 5 runs (8 to 29 atoms): 9 to 128 s each on 16 vCPUs (Intel Xeon)."]}